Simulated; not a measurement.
{"formula": "BaAs2", "space_group": "P2_1/c", "property": "effective masses", "method": {"name": "r²SCAN+rVV10 without spin–orbit coupling or phonons, as the bare bands' conductivity masses, averaged over each edge's carriers at 300 K", "program": "The DFT code and BoltzTraP2 26.3.1", "known_error": "In our tests against HSE06 with spin–orbit coupling, r²SCAN's mean masses were 8% off for the electrons of 12 semiconductors and 13% off for the holes of nine, which were mostly too light."}, "notes": ["A carrier's mass is the harmonic mean over directions.", "The distance to the next band is the least at one k-point, among the states within 0.1 eV of the edge.", "Coordinates of k are in the reciprocal axes of the conventional cell."], "caution": "The crystal's structure or ground state is in some doubt; see the notes after the results.", "structure": {"cell": {"a": 6.603, "b": 12.655, "c": 8.099, "beta": 127.42}, "sites": [["Ba", "2a", 0, 0, 0], ["Ba", "4e", 0.2779, 0.1679, 0.6729], ["As", "4e", 0.1598, 0.7011, 0.3409], ["As", "4e", 0.3217, 0.6195, 0.9584], ["As", "4e", 0.4427, 0.5959, 0.3134]], "relaxed_in": "r²SCAN+rVV10", "starting_structure": "a guess, made by putting other elements into another crystal's structure, and relaxing or resizing it with learned potentials"}, "values": {"electron_mass_mₑ": 0.44, "electron_masses_by_direction_mₑ": {"at 9° from c": 0.26, "along b": 0.53, "at 9° from the normal to the bc plane": 0.95}, "electron_density_of_states_mass_mₑ": 0.49, "effective_density_of_conduction_states_at_300_K_per_cm3": 8.5e+18, "conduction_bottom_at": "Γ", "distance_to_the_next_conduction_band_eV": 0.27, "hole_mass_mₑ": 0.97, "hole_masses_by_direction_mₑ": {"along b": 0.79, "at 4° from c": 0.84, "at 4° from the normal to the bc plane": 1.6}, "hole_density_of_states_mass_mₑ": 1.5, "effective_density_of_valence_states_at_300_K_per_cm3": 4.6e+19, "valence_top_at": "near k = (0.22, 0, 0.15)", "distance_to_the_next_valence_band_eV": 0.0}, "ground_state": {"method": "r²SCAN+rVV10", "program": "dft", "energy_above_hull_meV_per_atom": 1, "magnetic_order": "none"}, "notes_on_the_results": {"notes": ["The remaining notes are on the crystal's structure and ground state.", "At its size, the gap in r²SCAN+rVV10 is typically 20 to 40% too narrow, by our tests, and can be under half the real one."]}, "run_times": {"this_property": ["r²SCAN+rVV10 single point with band energies, 7 runs (18 atoms, 48 k-points): from 7 s (bands at 1 k-point) to 55 s (bands at 320 k-points) on 16 vCPUs (AMD EPYC), summing to 4.4 min.", "BoltzTraP2, band interpolation and Boltzmann transport (18 atoms, 7 bands, 639 irreducible k-points): 17 s on 4 vCPUs (AMD EPYC).", "Together these used 72 vCPU-minutes."]}}